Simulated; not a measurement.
{"formula": "PdSb2O6", "space_group": "P4_2/mnm", "property": "Bader charges", "method": {"name": "r²SCAN, with Bader's analysis of the density", "program": "our DFT code", "known_error": "In our tests on over 100 crystals, our DFT code's and VASP's mean charges of an element differed by 0.01 e in the median, and by about 0.3 e at most, in perchlorates, where our DFT code's match a calculation with all the electrons."}, "notes": ["A Bader charge is not an oxidation state: in a salt it's usually smaller, and in an alloy it also counts how the atoms share the space.", "Our own script averages the atoms' charges, and gives any maximum of the density on a bond between two like atoms of a non-metal or metalloid to those atoms.", "The values leave out spin–orbit coupling.", "The remaining notes are on the crystal's structure and ground state.", "r²SCAN can choose the wrong magnetic order, or give one to a crystal that really has none."], "caution": "The crystal's structure or ground state is in some doubt; see the notes after the results.", "values": {"mean_charges_e": {"Pd": 1.17, "Sb": 3.08, "O": -1.22}, "mean_basin_volumes_Å3": {"Pd": 13.7, "Sb": 9.2, "O": 12.6}}, "structure": {"cell": {"a": 4.765, "c": 9.474}, "sites": [["Pd", "2a", 0, 0, 0], ["Sb", "4e", 0, 0, 0.3321], ["O", "4f", 0.3182, 0.3182, 0], ["O", "8j", 0.2962, 0.2962, 0.3199]], "relaxed_in": "r²SCAN", "starting_structure": "a guess, made by putting other elements into another crystal's structure, and relaxing or resizing it with learned potentials"}, "ground_state": {"method": "r²SCAN", "program": "our DFT code", "energy_above_hull_meV_per_atom": 0, "magnetic_order": "antiferromagnetic"}, "notes_on_the_results": {"notes": ["The remaining notes are on the crystal's structure and ground state.", "The ground state's band edges weren't searched for again with spin–orbit coupling, so its gap with that may be too wide.", "Without a U, the gap in r²SCAN of a compound with moments on an open d shell can be several times too narrow."]}, "run_times": {"this_property": ["Our DFT code, r²SCAN single point with Bader charges (36 atoms, 90 k-points, spin-polarised): 47 s on 16 vCPUs (AMD EPYC)."]}}